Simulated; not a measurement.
{"formula": "VMn4Co10Ge5", "space_group": "R-3m", "property": "orbital make-up of the electronic states", "method": {"name": "r²SCAN, with Löwdin's projections of the states", "program": "our DFT code", "known_error": "In our tests on 61 crystals, our DFT code and VASP agreed within 0.05 eV on a centre and 1 point on a share nine times in ten, but another choice of orbitals often changes a share by 10 to 60% of itself, and typically moves a centre by 0.1 eV, or by 0.3 for an early metal's d and 0.7 for a metal's p."}, "notes": ["Our DFT code projects the states on free atoms' orbitals, made orthogonal by Löwdin's method, and our own script averages over energy, so counts and shares are approximate.", "A shell's centre is the mean energy of the middle 80% of its filled states, over all its element's atoms, and its marks are the means around their 10% and 90% points. Its count includes its share of the bonds, so a formally empty shell has one too.", "Energies are from the Fermi level, and states are counted down to −12 eV, or −17 for V 3d, Ge 4s and Ge 4p. A shell may have gaps between its marks, so its centre is a mean and needn't be a level. Weight in a distant band can pull a mark far out, and the centre too.", "Densities of states are of both spins, and are converged to about 5%, except beside narrow peaks and in dips. Those at the Fermi level are averaged over about 0.1 eV, so beside a steep edge they take in its tail.", "The rest of the states lies in shells that aren't named, such as most elements' outer s, or in no orbital, as between the atoms. Most metals' empty p shells aren't projected on, so their neighbours' counts and shares take in part of that weight.", "The remaining notes are on the crystal's structure and ground state.", "r²SCAN can give a metal moments that are too large, or that the real one lacks, and can choose the wrong order."], "structure": {"cell": {"a": 4.031, "c": 49.3}, "sites": [["V", "3a", 0, 0, 0], ["Mn", "6c", 0, 0, 0.1999], ["Mn", "6c", 0, 0, 0.4002], ["Co", "6c", 0, 0, 0.0491], ["Co", "6c", 0, 0, 0.15], ["Co", "6c", 0, 0, 0.2501], ["Co", "6c", 0, 0, 0.3492], ["Co", "6c", 0, 0, 0.4499], ["Ge", "3b", 0, 0, 0.5], ["Ge", "6c", 0, 0, 0.1004], ["Ge", "6c", 0, 0, 0.2993]], "relaxed_in": "r²SCAN", "starting_structure": "a guess, made by putting other elements into another crystal's structure, and relaxing or resizing it with learned potentials"}, "values": {"filled_shells": {"V 3d": {"electrons_per_atom": 4.0, "centre_eV": -2.78, "lower_mark_eV": -5.4, "upper_mark_eV": -0.7}, "Mn 3d": {"electrons_per_atom": 5.8, "centre_eV": -2.48, "lower_mark_eV": -4.7, "upper_mark_eV": -1.0}, "Co 3d": {"electrons_per_atom": 8.0, "centre_eV": -2.16, "lower_mark_eV": -4.3, "upper_mark_eV": -0.9}, "Ge 4s": {"electrons_per_atom": 1.4, "centre_eV": -10.2, "lower_mark_eV": -11.5, "upper_mark_eV": -5.7}, "Ge 4p": {"electrons_per_atom": 3.3, "centre_eV": -4.74, "lower_mark_eV": -6.7, "upper_mark_eV": -1.9}}, "states_at_the_fermi_level_per_eV_per_atom": 0.26, "mean_states_per_eV_per_atom_in_ranges_from_the_fermi_level": {"−1.5 to 0 eV": 1.18, "−0.3 to 0 eV": 0.31, "0 to 0.3 eV": 0.27, "0 to 1.5 eV": 0.49}, "shares_at_the_fermi_level_percent": {"Co 3d": 43, "Mn 3d": 19, "V 3d": 15, "Ge 4p": 14, "Ge 4s": 2, "the rest": 7}, "states_at_the_fermi_level_per_eV_per_atom_of_its_element": {"V 3d": 0.75, "Mn 3d": 0.25, "Co 3d": 0.23, "Ge 4s": 0.02, "Ge 4p": 0.14}}, "ground_state": {"method": "r²SCAN", "program": "our DFT code", "energy_above_hull_meV_per_atom": 0, "magnetic_order": "ferromagnetic"}, "notes_on_the_results": {"notes": ["Within 1.5 eV of the Fermi level the density of states, per eV and atom and averaged over about 0.1 eV, is highest (2.59) at the lower end of that range. Within 1.5 eV of the Fermi level it is lowest (0.26) at +0.35 eV."]}, "run_times": {"this_property": ["Our DFT code, r²SCAN single point with density of states (20 atoms, 10×10×10 k-mesh, 19×19×19 k-mesh for the density of states, spin-polarised): 11 min on 16 vCPUs (Intel Xeon)."]}}